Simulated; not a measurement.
{"material": "Fm-3m NbN(100) on P6₃/m Si₃N₄(10-10)", "family": "metals on semiconductors and insulators", "design": {"substrate": "Si3N4", "film": "NbN", "fit": 1}, "method": "One abrupt interface between two stoichiometric slabs in vacuum, at 0 K, with the film strained to the substrate. Indices are on the axes of each space group's standard setting. Each crystal was relaxed beforehand in r²SCAN+rVV10 in VASP. The learned potential PET-MAD ranked its faces and endings, and with D3 chose the arrangement, and but for magnetic metals and some other magnets set the film's thinning and inner displacements and each slab's far face, which DFT holds as they are. r²SCAN+rVV10 in our DFT code (PAW, 480 eV, dipole correction) relaxed up to 6 Å on each side of the interface, and the same atoms of each slab alone, for up to three pairs of endings. The values are those of the pair with the highest work of separation less the cost of its two cuts, which is the potential's less what the bare slabs gain in DFT. Band edges are those of the unstrained bulk crystals in HSE06, plus any spin–orbit shift from r²SCAN in VASP, lined up by the atoms' potentials in each slab's middle, and followed to the interface along any field there.", "check_against_measurements": {"summary": "The barriers were compared with published measurements on 249 pairs, whatever face was measured and with a pair's two barriers related by its measured gap, and were 0.45 eV off for electrons and 0.53 for holes (root mean square), with the largest misses on wide gaps. Their differences between two substrates under one metal beat predicting none, though for electrons only narrowly without the gaps of over 5 eV, but those between two metals on one substrate didn't: they were 0.44 eV off against 0.38, though 70% of those measured at 0.2 eV or more had the right sign. The works were compared with those of 62 pairs, mostly from liquid drops on ceramics or glass and then raised by 28% (the median by which the solid metals' calculated surface energies exceed their liquids' measured surface tensions), and were 0.76 J/m² too high on average, most of all on nitrides, SiC and diamond, and their differences were worse than predicting none (1.04 against 0.54 J/m²). The dipole is unchecked. Where two metals' barriers were calculated to differ by 0.65 eV or more, the measured difference was typically a third of that, so a ranking of metals is the calculation's, and may not hold in real contacts. The 25 electron barriers that were calculated at 0.6 eV or less, with 1.5 eV or more for holes, were 0.5 eV too low on average. About a fifth of the library was added after this comparison: most of its magnets, ordered alloys and semimetals, every crystal of over 24 atoms, and those with Pr, Nd or a noble gas. Eleven electron barriers with those metals, seven of them Cr's, were then 0.77 eV off, or 0.43 without Cr on BN, which was 2.2 eV too low. Three more were stopped unfinished.", "properties": {"electron barrier": {"bar": "missed, with an error in a change of substrate of 0.63 eV, against a bar of 0.40 and 1.31 for predicting no change", "least_change_taken_as_resolved": "0.65 eV"}, "hole barrier": {"bar": "missed, with an error in a change of substrate of 0.80 eV, against a bar of 0.40 and 1.71 for predicting no change", "least_change_taken_as_resolved": "0.8 eV"}}, "failed": {"a barrier's change between two metals on one substrate": "an error of 0.44 eV, against a bar of 0.40 and 0.38 for predicting no change", "work of separation": "an error in a change of 1.04 J/m², against a bar of 0.45 and 0.54 for predicting no change"}}, "known_limit": "Against measurements of liquid metals on crystals with a gap, this method's works of separation did worse than predicting no change. They are those of ideal, clean faces, and can be many times the measured ones, above all on diamond, SiC and nitrides.", "warnings": ["Nothing tests how far the two crystals would react in time, or whether this interface could be grown. Other faces, endings or oxygen contents can give very different values."], "caution": "Some of these results are doubtful; see the notes after them.", "substrate": {"formula": "Si3N4", "space_group": "P6_3/m", "lattice_lengths_A": [7.597, 7.597, 2.903], "face": "(10-10)", "cells_in_the_ending": 1, "outer_planes_before_relaxing": "Si, N₃ at 0.6 Å, Si at 1.1 Å, Si at 1.5 Å", "on_the_relaxed_bare_face": "each element's outermost atom lies at a depth of 0.0 Å for N and 0.5 Å for Si", "hse06_gap_eV": 5.79, "r2scan_rvv10_gap_without_spin_orbit_coupling_eV": 4.97, "spin_orbit_coupling_included": false, "bare_ionisation_energy_eV": 8.14, "bare_electron_affinity_eV": 2.35}, "film": {"formula": "NbN", "space_group": "Fm-3m", "lattice_lengths_A": [4.404, 4.404, 4.404], "face": "(100)", "cells_in_the_ending": 1, "outer_planes_before_relaxing": "NbN, NbN at 2.2 Å", "on_the_relaxed_bare_face": "each element's outermost atom lies at a depth of 0.0 Å for N and 0.3 Å for Nb", "note": "The lattice lengths are the unstrained crystal's, and the bare levels the strained film's.", "bare_work_function_eV": 3.06}, "fit": "9 cells of NbN(100) on 4 of Si₃N₄(10-10), with [02-1] along [1-216], in 88.2 Å² and 276 atoms; the film is strained by +4.6% and −3.4% in the plane and +0.1% along its normal", "values": {"electron_barrier_eV": 3.54, "hole_barrier_eV": 2.25, "work_of_separation_J_per_m2": 2.16, "shortest_distance_across_A": 1.75, "interface_dipole_eV": -2.82}, "standard_errors": {}, "definitions": {"electron_barrier_eV": "The substrate's conduction edge less the Fermi level.", "hole_barrier_eV": "The Fermi level less the substrate's valence edge.", "work_of_separation_J_per_m2": "The energy to part the interface into two relaxed slabs, with the film still strained.", "shortest_distance_across_A": "The shortest distance between an atom of the substrate and one of the film.", "interface_dipole_eV": "How far joining raises the film's levels against the substrate's, from where a common vacuum level puts them."}, "search": ["the learned potential PET-MAD, with D3's dispersion, relaxed 32 placings, and has a work of separation of 2.12 J/m² for this one", "Si₃N₄ ends, before relaxing and in one cell of its face, in Si, N₃ at 0.6 Å, Si at 1.1 Å, Si at 1.5 Å", "NbN ends, before relaxing and in one cell of its face, in NbN, NbN at 2.2 Å"], "other_endings": [], "bonding": "shortest distance across 1.75 Å (N–Si, the film's atom first); contacts within 1.17 times their covalent radii and 0.7 Å of both atoms' shortest: N–Si 1.1 per nm² at 1.75 Å, Nb–N 4.5 per nm² at 2.01–2.71 Å, Nb–Si 4.5 per nm² at 2.51–2.75 Å", "structure": {"cell_A": [[5.805, 7.597, 0.0], [-5.805, 7.597, 0.0], [0.0, 0.0, 44.8]], "symbols": "Si N N N Si Si N N Si Si N N N Si Si N N N Si Si N N Si Si N N N Si Si N N N Si Si N N Si Si N N N Si Si N N N Si Si N N Si Si N N N Si Si N N N Si Si N N Si Si N N N Si Si N N N Si Si N N Si Si N N N Si Si N N N Si Si N N Si Si N N N Si Si N N N Si Si N N Si Si N N N Si Si N N N Si Si N N Si Si N N N Si Si N N N Si Si N N Si Si N N N Si Si N N N Si Si N N Si Si N N N Si Si N N N Si Si N N Si Si N N N Si Nb N Nb N Nb N Nb N Nb N Nb N Nb N Nb N Nb N Nb N Nb N Nb N Nb N Nb N Nb N Nb N Nb N Nb N Nb N Nb N Nb N Nb N Nb N Nb N Nb N Nb N Nb N Nb N Nb N Nb N Nb N Nb N Nb N Nb N Nb N Nb N Nb N Nb N Nb N Nb N Nb N Nb N Nb N Nb N Nb N Nb N Nb N Nb N Nb N Nb N Nb N Nb N Nb N Nb N", "substrate_atoms": 168, "positions_from_the_learned_potential_A": [[3.63, 7.37, 6.97], [-0.72, 11.39, 6.79], [-0.73, 14.16, 6.9], [-2.18, 8.99, 7.09], [-0.73, 9.93, 7.49], [-0.73, 12.61, 7.86], [3.63, 5.27, 8.82], [-0.73, 9.95, 9.25], [-2.18, 10.01, 10.19], [3.63, 5.4, 10.55], [-0.73, 13.83, 10.99], [-2.18, 8.61, 11.21], [-2.18, 11.4, 11.22], [-0.73, 7.81, 11.7], [-2.18, 11.18, 12.94], [5.08, 7.6, 13.42], [-0.73, 10.37, 13.44], [3.63, 5.17, 13.64], [-0.73, 13.6, 14.09], [-0.73, 8.97, 14.46], [-2.18, 9.0, 15.41], [-0.73, 13.79, 15.81], [3.63, 6.22, 16.76], [-2.18, 9.19, 17.13], [-0.73, 10.03, 17.58], [3.63, 4.82, 17.78], [-2.18, 7.6, 17.8], [-0.73, 11.61, 18.28], [3.63, 7.38, 19.52], [-0.72, 11.39, 19.99], [-0.73, 14.17, 20.02], [-2.19, 8.97, 20.21], [-0.72, 9.79, 20.63], [-0.72, 12.77, 21.02], [3.62, 5.19, 21.96], [-0.71, 9.92, 22.34], [-2.18, 9.96, 23.26], [3.62, 5.19, 23.67], [-0.74, 13.61, 24.14], [-2.21, 8.43, 24.04], [-2.08, 11.24, 24.39], [-0.78, 7.69, 24.67], [0.72, 7.37, 6.97], [2.18, 3.79, 6.79], [2.18, 6.57, 6.9], [0.73, 1.39, 7.09], [-3.63, 9.93, 7.49], [2.18, 5.01, 7.86], [0.73, 5.27, 8.82], [-3.63, 9.95, 9.25], [0.73, 2.41, 10.19], [0.72, 5.4, 10.55], [2.18, 6.23, 10.99], [0.73, 1.01, 11.21], [0.73, 3.8, 11.22], [-3.63, 7.81, 11.7], [0.73, 3.58, 12.94], [2.18, 7.6, 13.42], [-3.63, 10.37, 13.44], [0.73, 5.17, 13.64], [2.18, 6.0, 14.09], [-3.63, 8.97, 14.46], [0.73, 1.41, 15.41], [2.18, 6.19, 15.81], [0.73, 6.22, 16.76], [0.73, 1.59, 17.13], [-3.63, 10.03, 17.58], [0.73, 4.82, 17.78], [-5.08, 7.6, 17.8], [2.18, 4.01, 18.28], [0.73, 7.38, 19.52], [2.17, 3.79, 19.98], [2.18, 6.58, 20.02], [0.72, 1.36, 20.23], [-3.64, 9.81, 20.67], [2.17, 5.17, 21.01], [0.74, 5.22, 21.99], [-3.65, 10.05, 22.38], [0.73, 2.48, 23.41], [0.74, 5.23, 23.72], [2.2, 6.06, 24.23], [-5.07, 8.48, 24.2], [0.76, 3.76, 24.53], [-3.61, 7.7, 24.71], [-5.08, 7.37, 6.97], [2.18, 11.39, 6.79], [-3.63, 6.57, 6.9], [0.73, 8.99, 7.09], [2.18, 9.93, 7.49], [-3.63, 5.01, 7.86], [0.73, 12.87, 8.82], [2.18, 9.95, 9.25], [0.73, 10.01, 10.19], [0.72, 13.0, 10.55], [-3.63, 6.23, 10.99], [0.73, 8.61, 11.21], [0.73, 11.4, 11.22], [2.18, 7.81, 11.7], [0.73, 11.18, 12.94], [-3.63, 7.6, 13.42], [2.18, 10.37, 13.44], [0.73, 12.77, 13.64], [-3.63, 6.0, 14.09], [2.18, 8.97, 14.46], [0.73, 9.0, 15.41], [-3.63, 6.19, 15.81], [0.73, 13.82, 16.76], [0.73, 9.19, 17.13], [2.18, 10.03, 17.58], [0.73, 12.42, 17.78], [0.73, 7.6, 17.8], [2.18, 11.61, 18.28], [-5.08, 7.38, 19.52], [2.18, 11.4, 19.99], [-3.62, 6.58, 20.03], [0.74, 8.97, 20.19], [2.18, 9.81, 20.65], [-3.61, 5.17, 21.04], [0.74, 12.83, 21.97], [2.16, 10.02, 22.38], [0.71, 9.99, 23.31], [0.73, 12.83, 23.67], [-3.65, 5.99, 24.37], [0.73, 8.55, 24.36], [0.59, 11.3, 24.36], [2.24, 7.72, 24.62], [-2.18, 7.37, 6.97], [-0.72, 3.79, 6.79], [-0.73, 6.57, 6.9], [3.63, 8.99, 7.09], [-0.73, 2.33, 7.49], [-0.73, 5.01, 7.86], [-2.18, 5.27, 8.82], [-0.73, 2.35, 9.25], [3.63, 10.01, 10.19], [-2.18, 5.4, 10.55], [-0.73, 6.23, 10.99], [3.63, 8.61, 11.21], [-2.18, 3.8, 11.22], [5.08, 7.81, 11.7], [-2.18, 3.58, 12.94], [-0.73, 7.6, 13.42], [-0.73, 2.78, 13.44], [-2.18, 5.17, 13.64], [-0.73, 6.0, 14.09], [-0.73, 1.38, 14.46], [3.63, 9.0, 15.41], [-0.73, 6.19, 15.81], [-2.18, 6.22, 16.76], [3.63, 9.19, 17.13], [-0.73, 2.43, 17.58], [-2.18, 4.82, 17.78], [3.63, 7.6, 17.8], [-0.73, 4.01, 18.28], [-2.18, 7.38, 19.52], [-0.73, 3.81, 20.0], [-0.73, 6.58, 20.05], [3.64, 8.96, 20.25], [-0.72, 2.22, 20.68], [-0.74, 5.18, 21.07], [-2.2, 5.16, 22.06], [-0.7, 2.48, 22.4], [3.63, 10.0, 23.3], [-2.17, 5.16, 23.83], [-0.71, 6.07, 24.14], [3.65, 8.43, 23.99], [-2.21, 3.58, 24.55], [5.06, 7.66, 24.6], [1.54, 11.07, 37.73], [-0.72, 11.49, 38.01], [-0.72, 11.48, 35.82], [1.54, 11.06, 35.63], [1.53, 11.06, 33.47], [-0.73, 11.48, 33.47], [-0.82, 11.5, 31.36], [1.33, 11.08, 31.25], [1.63, 11.04, 29.03], [-0.78, 11.49, 29.18], [-0.71, 11.5, 25.98], [1.47, 11.06, 26.87], [-1.69, 5.16, 37.73], [-3.95, 5.58, 38.01], [-3.94, 5.57, 35.82], [-1.69, 5.15, 35.63], [-1.7, 5.15, 33.47], [-3.96, 5.57, 33.47], [-3.8, 5.53, 31.35], [-1.54, 5.11, 31.29], [-1.9, 5.18, 29.09], [-4.07, 5.58, 29.16], [-3.98, 5.58, 26.97], [-1.76, 5.16, 26.93], [0.89, 6.84, 37.73], [-1.37, 7.27, 38.01], [-1.36, 7.26, 35.82], [0.89, 6.84, 35.63], [0.88, 6.84, 33.47], [-1.38, 7.26, 33.47], [-1.57, 7.26, 31.35], [0.7, 6.87, 31.29], [1.01, 6.83, 29.07], [-1.32, 7.26, 29.21], [-1.42, 7.25, 27.05], [0.74, 6.74, 26.95], [3.47, 8.53, 37.73], [1.21, 8.95, 38.01], [1.22, 8.95, 35.82], [3.47, 8.53, 35.63], [3.46, 8.53, 33.47], [1.2, 8.95, 33.47], [1.35, 8.92, 31.3], [3.59, 8.53, 31.3], [3.27, 8.6, 29.1], [1.03, 8.99, 29.08], [1.22, 8.9, 26.91], [3.54, 8.67, 27.03], [0.25, 2.62, 37.73], [-2.01, 3.05, 38.01], [-2.01, 3.04, 35.82], [0.25, 2.62, 35.63], [0.24, 2.62, 33.47], [-2.02, 3.04, 33.47], [-2.24, 3.08, 31.23], [0.02, 2.68, 31.3], [0.36, 2.62, 29.11], [-1.92, 3.04, 29.01], [-2.27, 3.15, 26.67], [0.28, 2.54, 26.96], [2.83, 4.31, 37.73], [0.57, 4.73, 38.01], [0.57, 4.73, 35.82], [2.83, 4.31, 35.63], [2.82, 4.31, 33.47], [0.56, 4.73, 33.47], [0.72, 4.71, 31.23], [2.88, 4.33, 31.23], [2.65, 4.37, 29.02], [0.37, 4.77, 29.02], [0.7, 4.51, 26.84], [2.83, 4.4, 26.86], [-0.4, 13.6, 37.73], [3.15, 6.42, 38.01], [3.15, 6.42, 35.82], [-0.4, 13.59, 35.63], [-0.41, 13.59, 33.47], [3.14, 6.42, 33.47], [2.95, 6.49, 31.3], [-0.4, 13.61, 31.29], [-0.34, 13.53, 28.95], [3.27, 6.43, 29.07], [2.9, 6.51, 26.93], [-0.44, 13.34, 26.94], [-3.62, 7.69, 37.73], [-0.08, 0.51, 38.01], [-0.07, 0.51, 35.82], [-3.62, 7.68, 35.63], [-3.63, 7.68, 33.47], [-0.09, 0.51, 33.47], [0.05, 0.52, 31.34], [-3.67, 7.69, 31.13], [-3.6, 7.67, 28.88], [-0.16, 0.51, 29.13], [0.04, 0.52, 26.97], [-3.55, 7.76, 26.47], [-1.04, 9.38, 37.73], [-3.3, 9.8, 38.01], [-3.3, 9.79, 35.82], [-1.04, 9.37, 35.63], [-1.05, 9.37, 33.47], [-3.31, 9.79, 33.47], [-3.52, 9.85, 31.35], [-1.16, 9.39, 31.27], [-1.17, 9.42, 28.97], [-3.29, 9.8, 29.15], [-3.24, 9.93, 27.03], [-1.01, 9.63, 26.85]], "relaxed_positions_A": [[3.63, 7.37, 6.97], [-0.72, 11.39, 6.79], [-0.73, 14.16, 6.9], [-2.18, 8.99, 7.09], [-0.73, 9.93, 7.49], [-0.73, 12.61, 7.86], [3.63, 5.27, 8.82], [-0.73, 9.95, 9.25], [-2.18, 10.01, 10.19], [3.63, 5.4, 10.55], [-0.73, 13.83, 10.99], [-2.18, 8.61, 11.21], [-2.18, 11.4, 11.22], [-0.73, 7.81, 11.7], [-2.18, 11.18, 12.94], [5.08, 7.6, 13.42], [-0.73, 10.37, 13.44], [3.63, 5.17, 13.64], [-0.73, 13.6, 14.09], [-0.73, 8.97, 14.46], [-2.18, 9.0, 15.41], [-0.73, 13.79, 15.81], [3.63, 6.22, 16.76], [-2.18, 9.19, 17.13], [-0.73, 10.03, 17.58], [3.63, 4.82, 17.78], [-2.18, 7.6, 17.8], [-0.73, 11.61, 18.28], [3.63, 7.38, 19.52], [-0.72, 11.4, 19.99], [-0.72, 14.17, 20.02], [-2.18, 8.97, 20.21], [-0.72, 9.8, 20.65], [-0.72, 12.77, 21.04], [3.62, 5.2, 21.96], [-0.69, 9.97, 22.37], [-2.18, 9.98, 23.26], [3.61, 5.26, 23.68], [-0.75, 13.64, 24.2], [-2.19, 8.46, 24.04], [-2.12, 11.29, 24.38], [-0.79, 7.68, 24.75], [0.72, 7.37, 6.97], [2.18, 3.79, 6.79], [2.18, 6.57, 6.9], [0.73, 1.39, 7.09], [-3.63, 9.93, 7.49], [2.18, 5.01, 7.86], [0.73, 5.27, 8.82], [-3.63, 9.95, 9.25], [0.73, 2.41, 10.19], [0.72, 5.4, 10.55], [2.18, 6.23, 10.99], [0.73, 1.01, 11.21], [0.73, 3.8, 11.22], [-3.63, 7.81, 11.7], [0.73, 3.58, 12.94], [2.18, 7.6, 13.42], [-3.63, 10.37, 13.44], [0.73, 5.17, 13.64], [2.18, 6.0, 14.09], [-3.63, 8.97, 14.46], [0.73, 1.41, 15.41], [2.18, 6.19, 15.81], [0.73, 6.22, 16.76], [0.73, 1.59, 17.13], [-3.63, 10.03, 17.58], [0.73, 4.82, 17.78], [-5.08, 7.6, 17.8], [2.18, 4.01, 18.28], [0.73, 7.38, 19.52], [2.18, 3.8, 19.98], [2.18, 6.57, 20.01], [0.73, 1.37, 20.21], [-3.63, 9.81, 20.66], [2.17, 5.17, 21.02], [0.74, 5.2, 21.99], [-3.63, 10.08, 22.36], [0.74, 2.46, 23.38], [0.73, 5.22, 23.74], [2.18, 6.1, 24.19], [-5.04, 8.45, 24.08], [0.74, 3.73, 24.5], [-3.6, 7.72, 24.66], [-5.08, 7.37, 6.97], [2.18, 11.39, 6.79], [-3.63, 6.57, 6.9], [0.73, 8.99, 7.09], [2.18, 9.93, 7.49], [-3.63, 5.01, 7.86], [0.73, 12.87, 8.82], [2.18, 9.95, 9.25], [0.73, 10.01, 10.19], [0.72, 13.0, 10.55], [-3.63, 6.23, 10.99], [0.73, 8.61, 11.21], [0.73, 11.4, 11.22], [2.18, 7.81, 11.7], [0.73, 11.18, 12.94], [-3.63, 7.6, 13.42], [2.18, 10.37, 13.44], [0.73, 12.77, 13.64], [-3.63, 6.0, 14.09], [2.18, 8.97, 14.46], [0.73, 9.0, 15.41], [-3.63, 6.19, 15.81], [0.73, 13.82, 16.76], [0.73, 9.19, 17.13], [2.18, 10.03, 17.58], [0.73, 12.42, 17.78], [0.73, 7.6, 17.8], [2.18, 11.61, 18.28], [-5.08, 7.38, 19.52], [2.18, 11.4, 20.0], [-3.63, 6.57, 20.03], [0.73, 8.97, 20.2], [2.17, 9.8, 20.67], [-3.63, 5.17, 21.05], [0.73, 12.8, 22.01], [2.16, 9.99, 22.41], [0.71, 9.99, 23.38], [0.71, 12.82, 23.74], [-3.64, 5.99, 24.35], [0.73, 8.54, 24.38], [0.59, 11.29, 24.48], [2.24, 7.73, 24.73], [-2.18, 7.37, 6.97], [-0.72, 3.79, 6.79], [-0.73, 6.57, 6.9], [3.63, 8.99, 7.09], [-0.73, 2.33, 7.49], [-0.73, 5.01, 7.86], [-2.18, 5.27, 8.82], [-0.73, 2.35, 9.25], [3.63, 10.01, 10.19], [-2.18, 5.4, 10.55], [-0.73, 6.23, 10.99], [3.63, 8.61, 11.21], [-2.18, 3.8, 11.22], [5.08, 7.81, 11.7], [-2.18, 3.58, 12.94], [-0.73, 7.6, 13.42], [-0.73, 2.78, 13.44], [-2.18, 5.17, 13.64], [-0.73, 6.0, 14.09], [-0.73, 1.38, 14.46], [3.63, 9.0, 15.41], [-0.73, 6.19, 15.81], [-2.18, 6.22, 16.76], [3.63, 9.19, 17.13], [-0.73, 2.43, 17.58], [-2.18, 4.82, 17.78], [3.63, 7.6, 17.8], [-0.73, 4.01, 18.28], [-2.18, 7.38, 19.52], [-0.73, 3.81, 20.0], [-0.73, 6.58, 20.04], [3.63, 8.97, 20.24], [-0.72, 2.22, 20.67], [-0.73, 5.17, 21.07], [-2.2, 5.16, 22.03], [-0.71, 2.45, 22.38], [3.64, 9.96, 23.29], [-2.16, 5.21, 23.78], [-0.72, 6.07, 24.11], [3.68, 8.48, 24.16], [-2.19, 3.61, 24.49], [5.13, 7.7, 24.74], [1.66, 11.02, 37.92], [-0.59, 11.45, 38.21], [-0.59, 11.44, 36.01], [1.67, 11.02, 35.82], [1.66, 11.02, 33.66], [-0.6, 11.44, 33.66], [-0.84, 11.52, 31.56], [1.4, 11.06, 31.49], [1.76, 10.94, 29.3], [-0.66, 11.44, 29.37], [-0.92, 11.49, 26.02], [1.92, 11.01, 27.17], [-1.56, 5.12, 37.92], [-3.82, 5.54, 38.21], [-3.81, 5.53, 36.01], [-1.56, 5.11, 35.82], [-1.57, 5.11, 33.66], [-3.83, 5.53, 33.66], [-3.62, 5.44, 31.56], [-1.41, 5.06, 31.46], [-1.74, 5.15, 29.22], [-3.88, 5.49, 29.35], [-3.84, 5.6, 27.14], [-1.64, 5.01, 27.11], [1.02, 6.8, 37.92], [-1.24, 7.23, 38.21], [-1.23, 7.22, 36.01], [1.02, 6.8, 35.82], [1.01, 6.8, 33.66], [-1.25, 7.22, 33.66], [-1.41, 7.21, 31.51], [0.89, 6.84, 31.44], [1.15, 6.8, 29.14], [-1.21, 7.22, 29.35], [-1.4, 7.36, 27.16], [0.72, 6.74, 27.06], [3.6, 8.49, 37.92], [1.34, 8.91, 38.21], [1.35, 8.91, 36.01], [3.6, 8.49, 35.82], [3.59, 8.49, 33.66], [1.33, 8.91, 33.66], [1.44, 8.92, 31.48], [3.72, 8.48, 31.53], [3.43, 8.53, 29.36], [1.17, 8.92, 29.21], [1.39, 8.88, 27.04], [3.6, 8.66, 27.3], [0.37, 2.58, 37.92], [-1.88, 3.01, 38.21], [-1.88, 3.0, 36.01], [0.38, 2.58, 35.82], [0.36, 2.58, 33.66], [-1.89, 3.0, 33.66], [-2.13, 3.04, 31.49], [0.16, 2.62, 31.47], [0.42, 2.6, 29.27], [-1.84, 3.01, 29.32], [-2.03, 3.06, 26.42], [0.25, 2.54, 27.06], [2.95, 4.27, 37.92], [0.7, 4.69, 38.21], [0.7, 4.69, 36.01], [2.96, 4.27, 35.82], [2.95, 4.27, 33.66], [0.69, 4.69, 33.66], [0.84, 4.7, 31.48], [2.92, 4.22, 31.39], [2.76, 4.3, 29.13], [0.52, 4.76, 29.28], [0.7, 4.53, 27.09], [2.89, 4.38, 26.97], [-0.27, 13.56, 37.92], [3.28, 6.38, 38.21], [3.28, 6.38, 36.01], [-0.27, 13.55, 35.82], [-0.28, 13.55, 33.66], [3.27, 6.38, 33.66], [3.13, 6.41, 31.48], [-0.27, 13.54, 31.46], [-0.13, 13.42, 29.07], [3.42, 6.35, 29.26], [2.9, 6.54, 27.12], [-0.3, 13.26, 27.06], [-3.5, 7.65, 37.92], [0.05, 0.47, 38.21], [0.06, 0.47, 36.01], [-3.49, 7.64, 35.82], [-3.51, 7.64, 33.66], [0.04, 0.47, 33.66], [0.19, 0.45, 31.52], [-3.52, 7.57, 31.32], [-3.54, 7.62, 29.14], [-0.06, 0.41, 29.31], [0.1, 0.53, 27.16], [-3.53, 7.74, 26.41], [-0.92, 9.34, 37.92], [-3.17, 9.76, 38.21], [-3.17, 9.75, 36.01], [-0.91, 9.33, 35.82], [-0.93, 9.33, 33.66], [-3.18, 9.75, 33.66], [-3.43, 9.7, 31.55], [-0.96, 9.33, 31.45], [-1.06, 9.35, 29.08], [-3.18, 9.75, 29.34], [-3.27, 9.83, 27.17], [-0.96, 9.69, 26.94]], "largest_force_eV_per_A": 0.054}, "notes_on_the_results": {"warnings": ["The slab of Si₃N₄ carries a field, by which its levels are put 0.14 eV higher at the interface than in its middle. The values are less sure for that.", "Alone, the slab of Si₃N₄ has states deep in its gap, as a face that isn't fully reconstructed does. Its bare levels, the dipole and the work may therefore be far from a real surface's, and so may the line-up where the crystals hardly bond."]}, "run_times": ["structure search with the learned potential PET-MAD and D3 (276 atoms): 923 s on 16 vCPUs (AMD EPYC).", "r²SCAN+rVV10 potentials and edges of a bulk crystal in our DFT code (14 atoms): 7 s on 16 vCPUs (AMD EPYC).", "HSE06 band edges of a bulk crystal in our DFT code (14 atoms): 12 s on 16 vCPUs (AMD EPYC).", "r²SCAN+rVV10 relaxation of a slab in our DFT code, 4 runs (108 to 276 atoms): 550 to 2,796 s each on 16 vCPUs (AMD EPYC, Intel Xeon).", "r²SCAN+rVV10 single point of a slab in our DFT code (276 atoms): 501 s on 60 vCPUs (Intel Xeon).", "r²SCAN+rVV10 single point of a slab in our DFT code, 2 runs (108 to 168 atoms): 117 to 295 s each on 16 vCPUs (Intel Xeon)."]}